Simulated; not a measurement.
{"formula": "SrPd2Sb", "space_group": "Pna2_1", "property": "plasma frequency and Fermi velocity", "method": {"name": "r²SCAN", "program": "The DFT code and BoltzTraP2 26.3.1", "known_error": "In our tests on 28 metals, its plasma frequencies missed the measured ones by 13% in the median and were mostly too high, most of all in the magnets Fe and FeSn, at 1.7 and 2.6 times the measured."}, "notes": ["BoltzTraP2 interpolated the bands from 686 irreducible k-points. The sums over the Fermi surface are at 300 K, without spin–orbit coupling. The plasma frequency is Drude's, unscreened. All electrons are taken to have one mean free path λ, which isn't calculated. Correlations that make electrons heavier are left out."], "values": {"plasma_frequency_eV": 2.33, "rms_fermi_velocity_1e5_m_per_s": 4.32, "resistivity_times_mean_free_path_1e-16_ohm_m2": 42.4, "lowest_plasma_frequency_eV": 1.6, "highest_plasma_frequency_eV": 3.07, "resistivity_times_mean_free_path_along_best_axis_1e-16_ohm_m2": 26.2, "resistivity_times_mean_free_path_along_worst_axis_1e-16_ohm_m2": 76.9}, "structure": {"cell": {"a": 7.734, "b": 6.411, "c": 7.198}, "sites": [["Sr", "4a", -0.0013, 0.1493, 0], ["Pd", "4a", 0.1499, 0.6333, 0.1487], ["Pd", "4a", 0.1775, 0.5301, 0.763], ["Sb", "4a", 0.1405, 0.3491, 0.425]], "relaxed_in": "r²SCAN", "starting_structure": "a guess, made by putting other elements into another crystal's structure, and relaxing or resizing it with learned potentials"}, "ground_state": {"method": "r²SCAN", "program": "dft", "energy_above_hull_meV_per_atom": 0, "magnetic_order": "none"}, "notes_on_the_results": {"notes": ["The plasma frequency is 3.07 eV along c, 2.07 along a and 1.60 along b, with a root mean square of 2.33. On their own k-mesh, these sums have 0.25 states per eV and atom at the Fermi level.", "The resistivity times λ is 26.2 × 10⁻¹⁶ Ω m² along c, 50.9 along a and 76.9 along b, with a harmonic mean of 42.4.", "The remaining notes are on the crystal's structure and ground state.", "An estimate puts this formula's other structure higher. It rests on a stored DFT result in the DFT code's r²SCAN+rVV10, shifted by a fit to the scale of the DFT code's r²SCAN. Only the shift depends on a structure that a learned potential relaxed."]}, "run_times": {"this_property": ["r²SCAN single point with band energies, 7 runs (16 atoms, 128 k-points): from 30 s (bands at 54 k-points) to 2.3 min (bands at 320 k-points) on 16 vCPUs, summing to 8.6 min.", "BoltzTraP2, band interpolation and Boltzmann transport, 4 runs (16 atoms): from 2 s (5 bands, 54 irreducible k-points) to 4 s (7 bands, 686 irreducible k-points) on 4 vCPUs (AMD EPYC), summing to 10 s.", "Together these used 2.3 vCPU-hours."]}}